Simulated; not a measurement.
{"formula": "Ba4In2Se2S5", "space_group": "P4/mbm", "property": "orbital make-up of the electronic states", "method": {"name": "r²SCAN+rVV10, with Löwdin's projections of the states", "program": "our DFT code", "known_error": "In our tests on 61 crystals, our DFT code and VASP agreed within 0.05 eV on a centre and 1 point on a share nine times in ten, but another choice of orbitals often changes a share by 10 to 60% of itself, and typically moves a centre by 0.1 eV, or by 0.3 for an early metal's d and 0.7 for a metal's p."}, "notes": ["Our DFT code projects the states on free atoms' orbitals, made orthogonal by Löwdin's method, and our own script averages over energy, so counts and shares are approximate.", "A shell's centre is the mean energy of the middle 80% of its filled states, over all its element's atoms, and its marks are the means around their 10% and 90% points. Its count includes its share of the bonds, so a formally empty shell has one too.", "Energies are from the valence-band top, and states are counted down to −17 eV. A shell may have gaps between its marks, so its centre is a mean and needn't be a level. Weight in a distant band can pull a mark far out, and the centre too.", "The shares of the highest filled and the lowest empty state are means over any states that are degenerate with them. Those within 0.3 eV can differ, since a flatter band nearby can outweigh that state.", "The rest of the states lies in shells that aren't named, such as most elements' outer s, or in no orbital, as between the atoms. At the lowest empty state it is so large that the named shells are a poor description. Most metals' empty p shells aren't projected on, so their neighbours' counts and shares take in part of that weight.", "The empty d shell of Ba is projected on for the shares, and not for the counts.", "The d shell of Ba is wide enough to take in part of the neighbours' states, so its weight in the filled states can be too high.", "These states are calculated without spin–orbit coupling, which would split Ba 5p, In 5p and Se 4p.", "The remaining notes are on the crystal's structure and ground state.", "The gap in r²SCAN+rVV10 is typically 20 to 30% too narrow, by our tests."], "values": {"filled_shells": {"Ba 5p": {"electrons_per_atom": 6.0, "centre_eV": -12.11, "lower_mark_eV": -12.9, "upper_mark_eV": -11.0}, "In 5s": {"electrons_per_atom": 1.0, "centre_eV": -6.14, "lower_mark_eV": -12.7, "upper_mark_eV": -4.3}, "In 5p": {"electrons_per_atom": 1.7, "centre_eV": null, "lower_mark_eV": null, "upper_mark_eV": -1.8}, "Se 4p": {"electrons_per_atom": 4.8, "centre_eV": -1.83, "lower_mark_eV": -4.1, "upper_mark_eV": -0.8}, "S 3p": {"electrons_per_atom": 5.2, "centre_eV": -1.49, "lower_mark_eV": -3.4, "upper_mark_eV": -0.4}}, "shares_within_0.3_eV_of_the_valence_band_top_percent": {"S 3p": 84, "Ba 5d": 7, "Se 4p": 5, "the rest": 4}, "shares_within_0.3_eV_of_the_conduction_band_bottom_percent": {"In 5s": 23, "Se 4p": 19, "Ba 5d": 13, "S 3p": 9, "In 5p": 6, "the rest": 30}, "shares_of_the_highest_filled_state_percent": {"S 3p": 85, "Se 4p": 8, "Ba 5d": 3, "the rest": 4}, "shares_of_the_lowest_empty_state_percent": {"In 5s": 19, "Se 4p": 18, "Ba 5d": 7, "In 5p": 6, "S 3p": 6, "the rest": 46}}, "structure": {"cell": {"a": 8.26, "c": 10.847}, "sites": [["Ba", "4e", 0, 0, 0.2905], ["Ba", "4g", 0.1566, 0.6566, 0], ["In", "4f", 0, 0.5, 0.3464], ["Se", "4h", 0.1738, 0.6738, 0.5], ["S", "2a", 0, 0, 0], ["S", "8k", 0.3416, 0.8416, 0.2006]], "relaxed_in": "r²SCAN+rVV10", "starting_structure": "a guess, made by putting other elements into another crystal's structure, and relaxing or resizing it with learned potentials"}, "ground_state": {"method": "r²SCAN+rVV10", "program": "our DFT code", "energy_above_hull_meV_per_atom": 0, "magnetic_order": "none"}, "notes_on_the_results": {"notes": ["Part of In 5p lies far down, among the s bands, which pull its lower mark down to −12.6 eV, and can pull its centre too, which comes out at −5.53 eV, so neither is given as a value.", "The highest energy at which Ba 5p holds most of the states is −11.66 eV, with no empty range between that and the next filled states."]}, "run_times": {"this_property": ["Our DFT code, r²SCAN+rVV10 single point with density of states, 2 runs (26 atoms, 3×3×3 k-mesh, 245-point k-mesh for the density of states): 45 to 46 s each on 16 vCPUs (AMD EPYC).", "Of these, the runs added for the analysis of the shells (methods run: r²SCAN+rVV10) used 12 vCPU-minutes.", "Of these, the runs added for the analysis of the band edges (methods run: r²SCAN+rVV10) used 12 vCPU-minutes.", "A calculation may also rest on runs that weren't added for it."]}}